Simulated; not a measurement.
{"formula": "Y2Pd3ZnSn4", "space_group": "P-4m2", "property": "Bader charges", "method": {"name": "r²SCAN, with Bader's analysis of the density", "program": "our DFT code", "known_error": "In our tests on over 100 crystals, our DFT code's and VASP's mean charges of an element differed by 0.01 e in the median, and by about 0.3 e at most, in perchlorates, where our DFT code's match a calculation with all the electrons."}, "notes": ["Sites are numbered by element in the order of the structure's list, and are given only where an element's atoms differ by 0.05 e or more.", "A Bader charge is not an oxidation state: in a salt it's usually smaller, and in an alloy it also counts how the atoms share the space.", "Our own script averages the atoms' charges, and gives any maximum of the density on a bond between two like atoms of a non-metal or metalloid to those atoms.", "Electrons between the atoms, as in an electride, count as an atom's unless the density has a maximum there.", "The values leave out spin–orbit coupling."], "structure": {"cell": {"a": 4.298, "c": 11.625}, "sites": [["Y", "2g", 0, 0.5, 0.2408], ["Pd", "1a", 0, 0, 0], ["Pd", "2g", 0, 0.5, 0.6407], ["Zn", "1b", 0.5, 0.5, 0], ["Sn", "1c", 0.5, 0.5, 0.5], ["Sn", "1d", 0, 0, 0.5], ["Sn", "2g", 0, 0.5, 0.8621]], "relaxed_in": "r²SCAN", "starting_structure": "a guess, made by putting other elements into a known structure and scaling its cell"}, "values": {"mean_charges_e": {"Y": 1.74, "Pd": -1.05, "Zn": 0.03, "Sn": -0.09}, "charges_of_unlike_sites_e": {"Pd1": -0.84, "Pd2": -1.16, "Sn1": 0.22, "Sn2": 0.22, "Sn3": -0.39}, "mean_basin_volumes_Å3": {"Y": 17.6, "Pd": 23.2, "Zn": 16.3, "Sn": 23.4}}, "ground_state": {"method": "r²SCAN", "program": "our DFT code", "energy_above_hull_meV_per_atom": 55, "magnetic_order": "none"}, "run_times": {"this_property": ["Our DFT code, r²SCAN single point with Bader charges (10 atoms, 384 k-points): 73 s on 4 vCPUs (Intel Xeon)."]}}